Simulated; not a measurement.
{"subject": "a clean grain boundary", "material": "Si (diamond)", "boundary": "Σ5 (430)/(100)[001] asymmetric tilt boundary", "method": "Plane-wave PAW DFT in our DFT code, at 0 K, without vibrations or spin–orbit coupling. The cell is a periodic bicrystal of 118 atoms, with two equivalent boundaries about 16 Å apart. r²SCAN relaxed its atoms (to 0.01 eV/Å, from a shaken start in place of the program's test for saddles) and its third vector, with the other two held at r²SCAN's bulk lattice. The boundary's energy is the bicrystal's excess over the perfect crystal, on the same k-points in the plane. The work of separation is the energy to part one boundary into two faces in the same repeat, so it has no plastic work and no larger reconstruction. The faces are as the cut leaves them, and may keep part of the boundary. r²SCAN relaxed the faces on a coarser mesh, and their energy is on the bicrystal's. The values in HSE06 and PBEsol are single points on r²SCAN's structures, scaled evenly to each method's own bulk volume. The bicrystal's mesh has 7 k-points (5 in HSE06), a Gaussian smearing of 0.01 eV is extrapolated to none, and the smooth cutoff's middle is 450 eV in r²SCAN, 300 eV in HSE06 and 450 eV in PBEsol. The search for lower electronic states was on for these energies.", "search": "Potentials only proposed the structures. 1,434 trials, many with annealing, varied the grains' slide and the boundary's number of atoms, in repeats of up to 2 coincidence cells. Most ran on Tersoff's and Kumagai's potentials for silicon, scaled to this lattice, and the learned potential PET-MAD ranked the best. The first two searches, which were independent, ended on the same energy. No other form came close on the potential, and r²SCAN relaxed this one. The cut is the weakest that the potential found among 83 flat and wavy ones, with the two weakest compared in r²SCAN.", "lab_check": "Our energies of semiconductors' boundaries have no lab check, as we found no usable measurement in Si or Ge.", "our_tests": "These are of samples from all our crystals. Of 62 boundaries searched again, about three times as long and from other seeds, 4 fell by 3 to 5% in energy and no other by over 1%. In 30, grains 1.7 times as thick changed the energy by 1.3% on average (at most 6.5%), and the excess volume by 0.03 Å (10% of its mean). Relaxing 13 again, with no symmetry and the program's own tolerances and test for saddles, left 12 within 0.5%, while one grain of the other transformed. On six, VASP's r²SCAN was within 3% of our DFT code's in the work of separation, and in the energy within 4%, or 0.003 J/m² for a twin of 0.02.", "doubts": ["Its work of separation is an upper bound, as a larger repeat or a further search may find a weaker cut."], "geometry": {"disorientation_deg": 36.9, "lower_grain's_directions": {"x": "[001]", "y": "[3-40]"}, "r²SCAN_lattice_constants_A": [5.444, 5.444, 5.444], "in_series": ["the misorientation of the (310) twin, on other planes through [001], at 18.4° (the plane's inclination to (310))"]}, "boundary_energy_J_m2": {"r²SCAN": 0.443, "HSE06": 0.415, "PBEsol": 0.352}, "work_of_separation_J_m2": {"r²SCAN": 2.83, "HSE06": 2.83, "PBEsol": 2.63}, "agreement": "The methods agree on the sign of the boundary's energy, and span 21% of r²SCAN's value. The methods agree on the sign of the work of separation, and span 7% of r²SCAN's value.", "r²SCAN_plain_faces": {"about": "r²SCAN relaxed the perfect crystal's slab, 14 Å thick or more and in its smallest repeat, at the flat cut on this plane that the potential found weakest. Where the grains' planes differ, it's the mean of their two slabs. They weren't rebuilt, and here lie well above the faces that the boundary's own cut leaves. The work to those faces is the work of that cleaving less the boundary's energy.", "work_of_cleaving_the_perfect_crystal_J_m2": 4.03, "work_of_separation_to_those_faces_J_m2": 3.59}, "r²SCAN_form": {"about": "A bond joins atoms within 2.95 Å. An atom is disturbed if its nearest shells, of twelve or more atoms, lie, as a root mean square, over a tenth of the shortest bond from their places in either grain. A hole's radius is the distance from its middle to the nearest nucleus. Counts are for one boundary.", "excess_volume_A3_per_A2": 0.1, "repeat_in_coincidence_cells": 1, "repeat's_area_A2": 74.1, "the_boundary's_plane_is": "no mirror or glide plane", "disturbed_atoms_per_nm2": 37.8, "net_bonds_missing_per_nm2": 0.0, "bonds_cut_in_separation_per_nm2": 13.5, "shortest_distances_A": {"bicrystal": {"Si–Si": 2.31}, "bulk": {"Si–Si": 2.36}}, "roomiest_hole's_radius_A": {"bicrystal": 2.55, "bulk": 2.36}}, "r²SCAN_sites": {"about": "The 12 most disturbed of the boundary's unlike sites, and then the bulk's.", "columns": ["element", "height_over_the_boundary_A", "in_each_repeat", "bonds", "shortest_bond_A", "mean_bond_A", "voronoi_volume_A3", "bader_charge_e"], "rows": [["Si", 1.54, 1, 4, 2.36, 2.38, 21.1, -0.03], ["Si", -0.55, 1, 4, 2.34, 2.38, 21.0, -0.03], ["Si", -1.2, 1, 4, 2.34, 2.38, 20.6, -0.05], ["Si", 1.55, 1, 4, 2.34, 2.38, 21.1, -0.04], ["Si", -1.54, 1, 4, 2.34, 2.38, 21.0, -0.03], ["Si", 0.09, 1, 4, 2.31, 2.36, 20.2, -0.05], ["Si", -1.28, 1, 4, 2.32, 2.36, 20.2, -0.05], ["Si", -2.1, 1, 4, 2.33, 2.36, 20.5, -0.05], ["Si", -0.47, 1, 4, 2.32, 2.34, 19.8, 0.03], ["Si", 2.84, 1, 4, 2.34, 2.36, 20.6, -0.05], ["Si", 0.05, 1, 4, 2.33, 2.34, 19.6, 0.03], ["Si", -0.72, 1, 4, 2.34, 2.38, 21.3, 0.01], ["Si", "bulk", null, 4, 2.36, 2.36, 20.2, 0.0]]}, "band_edges_eV": {"about": "The bicrystal's levels are of its sampled k-points alone, which can miss their extremes by tenths of an eV, and a level within about 0.05 eV of an edge can't be told from it. The grains' edges are the perfect crystal's, aligned by the potentials at the atoms in their middles, and where the grains differ, the edge nearer to midgap is taken, and their offset alone narrows the cell's gap. A level beyond its edge, or a gap wider than the crystal's, comes from that sampling or the thin grains, and means only that no level was found in the gap there.", "r²SCAN": {"gap": 0.91, "the_perfect_crystal's_gap": 0.77, "highest_filled_level_over_the_valence_edge": -0.08, "lowest_empty_level_over_the_conduction_edge": 0.07}, "HSE06": {"gap": 1.29, "the_perfect_crystal's_gap": 1.13, "highest_filled_level_over_the_valence_edge": -0.1, "lowest_empty_level_over_the_conduction_edge": 0.08}, "PBEsol": {"gap": 0.61, "the_perfect_crystal's_gap": 0.47, "highest_filled_level_over_the_valence_edge": -0.07, "lowest_empty_level_over_the_conduction_edge": 0.08}}, "r²SCAN_structure": {"about": "The relaxed bicrystal, in Cartesian Å. One boundary lies at z = 16.16, and the other at about -1.", "cell": [[5.444, 0.0, 0.0], [-2.722, 13.611, 0.0], [-1.163, -0.923, 32.324]], "atoms": ["Si 1.64 3.49 0.02", "Si 3.45 1.91 0.10", "Si 3.88 6.40 0.36", "Si 2.04 7.80 0.92", "Si 3.32 9.73 1.18", "Si 2.01 11.63 1.35", "Si -2.02 13.51 1.50", "Si 4.75 1.75 2.02", "Si 0.67 3.67 2.17", "Si -0.66 5.60 2.40", "Si 0.71 7.47 2.81", "Si -0.68 9.38 3.02", "Si 0.66 11.31 3.26", "Si -0.72 13.20 3.48", "Si 3.38 1.46 3.88", "Si 2.05 3.40 4.06", "Si 3.41 5.31 4.31", "Si 2.07 7.22 4.69", "Si -2.03 9.13 4.94", "Si 2.03 11.03 5.17", "Si -2.05 12.93 5.41", "Si 4.76 1.22 5.76", "Si 0.68 3.13 5.97", "Si -0.68 5.04 6.23", "Si 0.68 6.94 6.55", "Si -0.68 8.85 6.85", "Si 0.69 10.75 7.09", "Si -0.68 12.66 7.31", "Si 3.40 0.95 7.67", "Si 2.04 2.86 7.89", "Si 3.40 4.76 8.13", "Si 2.04 6.67 8.43", "Si -2.05 8.57 8.75", "Si 2.04 10.48 9.01", "Si -2.03 12.39 9.22", "Si 4.78 0.68 9.57", "Si 0.69 2.58 9.81", "Si -0.70 4.48 10.05", "Si 0.65 6.39 10.30", "Si -0.68 8.30 10.67", "Si 0.67 10.21 10.92", "Si -0.66 12.15 11.11", "Si 3.44 0.41 11.50", "Si 2.06 2.30 11.72", "Si 3.40 4.23 11.96", "Si 2.01 6.14 12.17", "Si -2.06 8.01 12.58", "Si 2.05 9.94 12.82", "Si -2.03 11.86 12.97", "Si 4.74 0.10 13.48", "Si 0.71 1.98 13.64", "Si -0.60 3.88 13.80", "Si 0.68 5.81 14.06", "Si -1.16 7.21 14.62", "Si -0.73 11.70 14.89", "Si 1.09 10.12 14.96", "Si 3.30 -0.05 15.44", "Si 2.05 1.94 15.59", "Si 2.48 5.92 15.61", "Si 3.50 3.81 15.69", "Si 0.04 8.45 16.21", "Si -2.57 11.06 16.25", "Si 1.54 12.58 17.41", "Si 1.46 7.02 17.44", "Si -1.31 9.70 17.64", "Si 1.02 2.10 17.70", "Si -0.78 3.72 17.72", "Si 0.12 11.18 18.80", "Si 0.14 5.61 18.82", "Si 0.07 0.29 18.89", "Si 2.79 8.32 18.92", "Si 2.83 2.93 19.01", "Si -1.25 12.51 20.20", "Si 1.44 9.77 20.20", "Si -1.25 6.95 20.22", "Si 1.51 4.36 20.30", "Si 4.13 1.52 20.34", "Si -2.61 11.12 21.55", "Si 0.08 8.38 21.56", "Si 0.10 2.95 21.59", "Si 2.85 5.68 21.68", "Si 2.79 0.19 21.68", "Si -1.27 9.75 22.93", "Si 1.45 7.05 22.97", "Si 1.48 12.44 22.97", "Si 1.44 1.61 23.00", "Si -1.24 4.27 23.00", "Si -2.64 8.41 24.31", "Si 0.11 11.08 24.31", "Si 0.08 0.25 24.33", "Si 0.11 5.64 24.34", "Si 2.83 2.94 24.38", "Si -1.23 12.50 25.62", "Si -1.30 7.01 25.63", "Si 1.46 9.74 25.71", "Si 1.48 4.31 25.75", "Si -1.27 1.56 25.75", "Si -2.57 11.17 26.97", "Si 0.05 8.32 27.01", "Si 2.81 5.73 27.09", "Si 0.12 2.92 27.10", "Si 2.81 0.17 27.11", "Si -1.27 9.76 28.30", "Si -1.23 4.37 28.39", "Si 1.49 12.40 28.42", "Si 1.41 7.08 28.48", "Si 1.44 1.50 28.50", "Si 2.34 8.96 29.59", "Si 0.54 10.59 29.60", "Si 2.86 2.99 29.67", "Si 0.10 5.67 29.86", "Si 0.02 0.11 29.89", "Si -1.32 1.63 31.05", "Si 1.52 4.24 31.10", "Si -1.94 8.88 31.62", "Si -0.92 6.77 31.69", "Si -0.49 10.75 31.72", "Si 0.98 -0.88 31.87"]}, "run_times": ["search for the boundary's low forms, on Tersoff's potential for silicon (in LAMMPS) and the learned potential PET-MAD: 1,290 s on 16 vCPUs (AMD EPYC).", "search for the boundary's low forms, on Kumagai's potential for silicon (in LAMMPS) and the learned potential PET-MAD: 1,273 s on 16 vCPUs (AMD EPYC).", "r²SCAN relaxation of the bulk, in our DFT code (2 atoms): 4 s on 16 vCPUs (AMD EPYC).", "r²SCAN relaxation of one form of the boundary, with single points of it and of the perfect crystal, in our DFT code (118 atoms): 191 s on 16 vCPUs (Intel Xeon).", "r²SCAN single points of the bicrystal and the perfect crystal, in our DFT code (118 atoms): 167 s on 16 vCPUs (AMD EPYC).", "search for the weakest cut, on the learned potential PET-MAD (118 atoms): 94 s on 16 vCPUs (Intel Xeon).", "r²SCAN relaxation and single point of the cleaved cell, in our DFT code, 3 runs (52 to 118 atoms): 108 to 1,351 s each on 16 vCPUs (AMD EPYC, Intel Xeon).", "HSE06 relaxation of the bulk, in our DFT code (2 atoms): 17 s on 16 vCPUs (AMD EPYC).", "HSE06 single points of the bicrystal and the perfect crystal, in our DFT code (118 atoms): 35 s on one H100.", "HSE06 single point of the cleaved cell, in our DFT code (118 atoms): 27 s on one H100.", "PBEsol relaxation of the bulk, in our DFT code (2 atoms): 4 s on 16 vCPUs (AMD EPYC).", "PBEsol single points of the bicrystal and the perfect crystal, in our DFT code (118 atoms): 126 s on 16 vCPUs (Intel Xeon 6975P-C).", "PBEsol single point of the cleaved cell, in our DFT code (118 atoms): 143 s on 16 vCPUs (Intel Xeon 6975P-C).", "search for the perfect crystal's weakest flat cut, on the learned potential PET-MAD (52 atoms): 50 s on 8 vCPUs (AMD EPYC).", "r²SCAN relaxation and single point of the cleaved cell, in our DFT code (12 atoms): 116 s on 8 vCPUs (Intel Xeon)."]}